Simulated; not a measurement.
{"series": "Adsorption of the hydrides of C, N, O and F on Si(100)-(2×1), with one OH and one H on each dimer, and every OH on the same side of the row, beyond DFT", "what_changes": "the element", "about": "These values are gathered from the members' own records, and the series may have further members that aren't given here. A pair of members is compared in the methods that have both. The methods disagree on it if two put it in opposite orders, each by more than any stated margin, and it's otherwise too close to tell if one is within that margin. Signs are counted likewise. A percentage is null where the mean size is within the margin. Agreement between methods doesn't show that they're right.", "quantities": [{"quantity": "adsorption energy, in eV", "methods_and_checks": ["Plane-wave PAW DFT, with one adsorbate in a periodic slab's cell. A learned potential proposed the poses, r²SCAN+rVV10 relaxed the best, and the other functionals took its lowest structure, which they relaxed again on metals and left as it was elsewhere, so another form may be lower in them. Each value is for the lowest structure found in which the adsorbate stays whole, counted from the clean slab and the free adsorbate, and is negative for binding. A member that reacted in every start, or in effect in its lowest structure, is missing. Reactions weren't searched for and no barrier was calculated, so a member with no remark on a lower product may be only metastable too. Members can also differ in their cell, as each one's coverage shows, and unlike surfaces in their slab's thickness and in how fully they're ended. The methods beyond DFT are single points on r²SCAN+rVV10's structures. The RPA takes the whole slab and PBEsol's orbitals, and rSE adds renormalised single excitations. A CCSD(T)-corrected value is RPA+rSE's on the slab, or failing that r²SCAN+rVV10's, plus CCSD(T)'s difference from it on a capped cluster."], "members": [{"member": "CH4", "note": "0.8 per nm²; no bond to the surface; counted from a metastable form of the clean slab; in r²SCAN+rVV10 its class is unchecked against measurements; in CCSD(T) its class is unchecked against measurements", "CCSD(T)-corrected": -0.12, "RPA+rSE": -0.13, "RPA": -0.09, "r²SCAN+rVV10": -0.14, "rev-vdW-DF2": -0.12, "RPBE-D3": -0.14, "HSE06-D3": -0.15, "ωB97M-V": -0.15}, {"member": "NH3", "note": "0.8 per nm²; hydrogen-bonded; counted from a metastable form of the clean slab; in r²SCAN+rVV10 its class is unchecked against measurements; in CCSD(T) its class is unchecked against measurements", "CCSD(T)-corrected": -0.65, "RPA+rSE": -0.7, "RPA": -0.56, "r²SCAN+rVV10": -0.72, "rev-vdW-DF2": -0.7, "RPBE-D3": -0.66, "HSE06-D3": -0.71, "ωB97M-V": -0.63}, {"member": "H2O", "note": "0.8 per nm²; hydrogen-bonded; counted from a metastable form of the clean slab; in r²SCAN+rVV10 its class is unchecked against measurements; in CCSD(T) its class is unchecked against measurements", "CCSD(T)-corrected": -0.62, "RPA+rSE": -0.68, "RPA": -0.53, "r²SCAN+rVV10": -0.7, "rev-vdW-DF2": -0.66, "RPBE-D3": -0.58, "HSE06-D3": -0.66, "ωB97M-V": -0.63}, {"member": "HF", "note": "0.8 per nm²; hydrogen-bonded; counted from a metastable form of the clean slab; in r²SCAN+rVV10 its class is unchecked against measurements; in CCSD(T) its class is unchecked against measurements", "CCSD(T)-corrected": -0.64, "RPA+rSE": -0.7, "RPA": -0.57, "r²SCAN+rVV10": -0.73, "rev-vdW-DF2": -0.7, "RPBE-D3": -0.61, "HSE06-D3": -0.69, "ωB97M-V": -0.66}], "agreement": {"margin": 0.05, "all methods": {"on_each_member's_sign": {"agree": 4, "disagree": 0}, "on_each_pair's_order": {"agree": 3, "disagree": 0, "too_close_to_tell": 3}}, "RPA+rSE against CCSD(T)-corrected": {"on_each_member's_sign": {"agree": 4, "disagree": 0}, "on_each_pair's_order": {"agree": 3, "disagree": 0, "too_close_to_tell": 3}, "mean_difference": -0.045, "mean_absolute_difference_as_percent_of_the_mean_size": 8.9, "mean_absolute_difference_in_changes_between_members_as_percent_of_their_mean_size": 9.9}, "RPA against CCSD(T)-corrected": {"on_each_member's_sign": {"agree": 4, "disagree": 0}, "on_each_pair's_order": {"agree": 3, "disagree": 0, "too_close_to_tell": 3}, "mean_difference": 0.07, "mean_absolute_difference_as_percent_of_the_mean_size": 13.8, "mean_absolute_difference_in_changes_between_members_as_percent_of_their_mean_size": 12.4}, "r²SCAN+rVV10 against CCSD(T)-corrected": {"on_each_member's_sign": {"agree": 4, "disagree": 0}, "on_each_pair's_order": {"agree": 3, "disagree": 0, "too_close_to_tell": 3}, "mean_difference": -0.065, "mean_absolute_difference_as_percent_of_the_mean_size": 12.8, "mean_absolute_difference_in_changes_between_members_as_percent_of_their_mean_size": 13.7}, "rev-vdW-DF2 against CCSD(T)-corrected": {"on_each_member's_sign": {"agree": 4, "disagree": 0}, "on_each_pair's_order": {"agree": 3, "disagree": 0, "too_close_to_tell": 3}, "mean_difference": -0.0375, "mean_absolute_difference_as_percent_of_the_mean_size": 7.4, "mean_absolute_difference_in_changes_between_members_as_percent_of_their_mean_size": 11.8}, "RPBE-D3 against CCSD(T)-corrected": {"on_each_member's_sign": {"agree": 4, "disagree": 0}, "on_each_pair's_order": {"agree": 3, "disagree": 0, "too_close_to_tell": 3}, "mean_difference": 0.01, "mean_absolute_difference_as_percent_of_the_mean_size": 4.9, "mean_absolute_difference_in_changes_between_members_as_percent_of_their_mean_size": 13.7}, "HSE06-D3 against CCSD(T)-corrected": {"on_each_member's_sign": {"agree": 4, "disagree": 0}, "on_each_pair's_order": {"agree": 3, "disagree": 0, "too_close_to_tell": 3}, "mean_difference": -0.045, "mean_absolute_difference_as_percent_of_the_mean_size": 8.9, "mean_absolute_difference_in_changes_between_members_as_percent_of_their_mean_size": 6.2}, "ωB97M-V against CCSD(T)-corrected": {"on_each_member's_sign": {"agree": 4, "disagree": 0}, "on_each_pair's_order": {"agree": 3, "disagree": 0, "too_close_to_tell": 3}, "mean_difference": -0.01, "mean_absolute_difference_as_percent_of_the_mean_size": 3.9, "mean_absolute_difference_in_changes_between_members_as_percent_of_their_mean_size": 9.9}}}]}